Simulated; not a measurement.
{"formula": "Y3Pt7Ge2", "space_group": "Cmmm", "property": "orbital make-up of the electronic states", "method": {"name": "r²SCAN, with Löwdin's projections of the states", "program": "our DFT code", "known_error": "In our tests on 61 crystals, our DFT code and VASP agreed within 0.05 eV on a centre and 1 point on a share nine times in ten, but another choice of orbitals often changes a share by 10 to 60% of itself, and typically moves a centre by 0.1 eV, or by 0.3 for an early metal's d and 0.7 for a metal's p."}, "notes": ["Our DFT code projects the states on free atoms' orbitals, made orthogonal by Löwdin's method, and our own script averages over energy, so counts and shares are approximate.", "A shell's centre is the mean energy of the middle 80% of its filled states, over all its element's atoms, and its marks are the means around their 10% and 90% points. Its count includes its share of the bonds, so a formally empty shell has one too.", "Energies are from the Fermi level, and states are counted down to −12 eV, or −17 for Y 4d, Ge 4s and Ge 4p. A shell may have gaps between its marks, so its centre is a mean and needn't be a level. Weight in a distant band can pull a mark far out, and the centre too.", "Densities of states are of both spins, and are converged to about 5%, except beside narrow peaks and in dips. Those at the Fermi level are averaged over about 0.1 eV, so beside a steep edge they take in its tail.", "The rest of the states lies in shells that aren't named, such as most elements' outer s, or in no orbital, as between the atoms. Most metals' empty p shells aren't projected on, so their neighbours' counts and shares take in part of that weight.", "The d shell of Y is wide enough to take in part of the neighbours' states, so its weight in the filled states and at the Fermi level can be too high.", "These states are calculated without spin–orbit coupling, which would split Pt 5d."], "structure": {"cell": {"a": 4.132, "b": 27.032, "c": 3.985}, "sites": [["Y", "2a", 0, 0, 0], ["Y", "4i", 0, 0.1825, 0], ["Pt", "2c", 0.5, 0, 0.5], ["Pt", "4i", 0, 0.4215, 0], ["Pt", "4j", 0, 0.0802, 0.5], ["Pt", "4j", 0, 0.2804, 0.5], ["Ge", "4j", 0, 0.3691, 0.5]], "relaxed_in": "r²SCAN", "starting_structure": "a guess, made by putting other elements into another crystal's structure, and relaxing or resizing it with learned potentials"}, "values": {"filled_shells": {"Y 4d": {"electrons_per_atom": 2.0, "centre_eV": -3.34, "lower_mark_eV": -6.4, "upper_mark_eV": -0.6}, "Pt 5d": {"electrons_per_atom": 9.0, "centre_eV": -3.68, "lower_mark_eV": -5.6, "upper_mark_eV": -1.9}, "Ge 4s": {"electrons_per_atom": 1.4, "centre_eV": -9.98, "lower_mark_eV": -11.3, "upper_mark_eV": -3.3}, "Ge 4p": {"electrons_per_atom": 2.9, "centre_eV": -4.52, "lower_mark_eV": -6.8, "upper_mark_eV": -1.0}}, "states_at_the_fermi_level_per_eV_per_atom": 0.37, "mean_states_per_eV_per_atom_in_ranges_from_the_fermi_level": {"−1.5 to 0 eV": 0.43, "−0.3 to 0 eV": 0.38, "0 to 0.3 eV": 0.43, "0 to 1.5 eV": 0.46}, "shares_at_the_fermi_level_percent": {"Pt 5d": 34, "Y 4d": 30, "Ge 4p": 14, "Ge 4s": 2, "the rest": 20}, "states_at_the_fermi_level_per_eV_per_atom_of_its_element": {"Y 4d": 0.44, "Pt 5d": 0.22, "Ge 4s": 0.039, "Ge 4p": 0.31}}, "ground_state": {"method": "r²SCAN", "program": "our DFT code", "energy_above_hull_meV_per_atom": 0, "magnetic_order": "none"}, "notes_on_the_results": {"notes": ["Within 1.5 eV of the Fermi level the density of states, per eV and atom and averaged over about 0.1 eV, is highest (0.61) at −1.35 eV. Within 1.5 eV of the Fermi level it is lowest (0.29) at −0.75 eV."]}, "run_times": {"this_property": ["Our DFT code, r²SCAN single point with density of states (12 atoms, 9×9×9 k-mesh, 4,352-point k-mesh for the density of states): 94 s on 16 vCPUs (AMD EPYC)."]}}